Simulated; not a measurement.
{"formula": "Y3Al3Sn2", "space_group": "Cmcm", "property": "orbital make-up of the electronic states", "method": {"name": "r²SCAN, with Löwdin's projections of the states", "program": "our DFT code", "known_error": "In our tests on 61 crystals, our DFT code and VASP agreed within 0.05 eV on a centre and 1 point on a share nine times in ten, but another choice of orbitals often changes a share by 10 to 60% of itself, and typically moves a centre by 0.1 eV, or by 0.3 for an early metal's d and 0.7 for a metal's p."}, "notes": ["Our DFT code projects the states on free atoms' orbitals, made orthogonal by Löwdin's method, and our own script averages over energy, so counts and shares are approximate.", "A shell's centre is the mean energy of the middle 80% of its filled states, over all its element's atoms, and its marks are the means around their 10% and 90% points. Its count includes its share of the bonds, so a formally empty shell has one too.", "Energies are from the Fermi level, and states are counted down to −17 eV. A shell may have gaps between its marks, so its centre is a mean and needn't be a level. Weight in a distant band can pull a mark far out, and the centre too.", "Densities of states are of both spins, and are converged to about 5%, except beside narrow peaks and in dips. Those at the Fermi level are averaged over about 0.1 eV, so beside a steep edge they take in its tail.", "The rest of the states lies in shells that aren't named, such as most elements' outer s, or in no orbital, as between the atoms. Most metals' empty p shells aren't projected on, so their neighbours' counts and shares take in part of that weight.", "The d shell of Y is wide enough to take in part of the neighbours' states, so its weight in the filled states and at the Fermi level can be too high.", "These states are calculated without spin–orbit coupling, which would split Sn 5p."], "caution": "The crystal's structure or ground state is in some doubt; see the notes after the results.", "values": {"filled_shells": {"Y 4d": {"electrons_per_atom": 2.2, "centre_eV": -1.86, "lower_mark_eV": -5.9, "upper_mark_eV": -0.3}, "Al 3p": {"electrons_per_atom": 2.2, "centre_eV": -2.9, "lower_mark_eV": -7.5, "upper_mark_eV": -0.6}, "Sn 5s": {"electrons_per_atom": 1.2, "centre_eV": -8.09, "lower_mark_eV": -9.7, "upper_mark_eV": -3.6}, "Sn 5p": {"electrons_per_atom": 2.9, "centre_eV": -3.15, "lower_mark_eV": -6.1, "upper_mark_eV": -1.1}}, "states_at_the_fermi_level_per_eV_per_atom": 0.49, "mean_states_per_eV_per_atom_in_ranges_from_the_fermi_level": {"−1.5 to 0 eV": 0.51, "−0.3 to 0 eV": 0.51, "0 to 0.3 eV": 0.45, "0 to 1.5 eV": 0.46}, "shares_at_the_fermi_level_percent": {"Y 4d": 59, "Al 3p": 20, "Sn 5p": 11, "Sn 5s": 2, "the rest": 9}, "states_at_the_fermi_level_per_eV_per_atom_of_its_element": {"Y 4d": 0.76, "Al 3p": 0.27, "Sn 5s": 0.032, "Sn 5p": 0.21}}, "structure": {"cell": {"a": 4.43, "b": 11.195, "c": 15.265}, "sites": [["Y", "4c", 0, 0.1567, 0.25], ["Y", "8f", 0, 0.436, 0.1132], ["Al", "4c", 0, 0.8857, 0.25], ["Al", "8f", 0, 0.106, 0.0386], ["Sn", "8f", 0, 0.2754, 0.6086]], "relaxed_in": "r²SCAN", "starting_structure": "a guess, made by putting other elements into a known structure and scaling its cell"}, "ground_state": {"method": "r²SCAN", "program": "our DFT code", "energy_above_hull_meV_per_atom": 104, "magnetic_order": "none"}, "notes_on_the_results": {"notes": ["Within 1.5 eV of the Fermi level the density of states, per eV and atom and averaged over about 0.1 eV, is highest (0.69) at −0.45 eV. Within 1.5 eV of the Fermi level it is lowest (0.31) at −1.25 eV.", "The remaining notes are on the crystal's structure and ground state.", "The crystal's relaxation moved far from the starting structure."]}, "run_times": {"this_property": ["Our DFT code, r²SCAN single point with density of states (16 atoms, 243 k-points, 1,280-point k-mesh for the density of states): 50 s on 16 vCPUs (AMD EPYC)."]}}